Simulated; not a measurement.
{"formula": "Gd2Ni2Cu", "space_group": "Immm", "property": "magnetic ground state among collinear orders", "method": {"name": "r²SCAN", "program": "dft", "known_error": "On compounds whose moments are Gd's in our tests, it told rightly whether a magnet has a net moment or is an antiferromagnet in 74 of 88, and gave a net moment to 14 of the 68 antiferromagnets. Its competing phases and elements may have used any of our builds. Put on one zero, their energies agreed within 0.13 meV per atom in nine of ten, but about one magnetic run in fifty ended in another state."}, "notes": ["The moments are spins alone, and a site's is that within a sphere whose radius is about 0.4 of its atom's shortest bond.", "The polarisation is averaged over about 0.1 eV.", "In our tests r²SCAN made most magnetic metals' net moments too large, a few by over half. A weak moment can be several times too large, and even a large one may not be real."], "caution": "Some of these results are doubtful; see the notes after them.", "values": {"magnetic_order": "ferromagnetic", "kind_of_order_is_decided_in_this_method": false, "net_moment_μB_per_formula_unit": 14.86, "magnetisation_T": 1.93, "site_moments_μB": {"Gd": 7.14, "Ni": -0.11}, "spin_polarisation_at_fermi_level_percent": 4, "list_of_orders": [{"order": "parallel spins", "energy_meV_per_magnetic_atom": 0}, {"order": "spins opposed in all of the Gd–Gd pairs at 3.25 Å, half at 3.45 Å and none at 4.95 Å", "energy_meV_per_magnetic_atom": 1.9}, {"order": "spins opposed in all of the Gd–Gd pairs at 3.25 Å, half at 3.45 Å and all at 4.95 Å", "energy_meV_per_magnetic_atom": 5.6}, {"order": "spins opposed in none of the Gd–Gd pairs at 3.25 Å, half at 3.45 Å and none at 4.95 Å", "energy_meV_per_magnetic_atom": 12.5}]}, "structure": {"cell": {"a": 4.204, "b": 5.216, "c": 8.199}, "sites": [["Gd", "4i", 0, 0, 0.3016], ["Ni", "4g", 0, 0.2574, 0], ["Cu", "2b", 0, 0.5, 0.5]], "relaxed_in": "r²SCAN", "starting_structure": "a guess, made by putting other elements into another crystal's structure, and relaxing or resizing it with learned potentials"}, "ground_state": {"method": "r²SCAN", "program": "dft", "energy_above_hull_meV_per_atom": 0}, "notes_on_the_results": {"notes": ["By their coarse meshes of k-points, the list's energies can be several meV off.", "The magnetic order is undecided, since the lowest states are too close to rank with confidence. One of them has opposed spins and no net moment, and the values are for another.", "No state is clearly lower than this one, of those found from 11 collinear starts. The list's distances and energies, per Gd, are from rougher runs with fewer k-points, on the structure relaxed from parallel spins. With the two compared states relaxed and with the full k-points, the best other state lies 0.3 meV per Gd lower. That is so slight that parallel spins are shown by convention. The list leaves out further states, from +16.2 up."]}}